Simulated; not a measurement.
{"film": "amorphous In–Ga oxide (In:Ga = 1:2)", "defect": "an oxygen vacancy", "series": "Oxygen vacancies in amorphous In–Ga oxide (In:Ga = 1:2), from site to site", "method": "Plane-wave PAW DFT in our DFT code, at the one k-point (¼, ¼, ¼) and at the film's own fixed lattice. r²SCAN found the structures, with the middle of a smooth cutoff at 330 eV in the searches and then at 540 eV. HSE06, DD-PBE0 and HISS are single points at those structures, at 510 eV. DD-PBE0 has 1/ε∞ = 0.284 of exact exchange, by the film's calculated ε∞, and HISS is a double range-separated hybrid. An even number of electrons was relaxed without spin, and then tested for a lower magnetic state in r²SCAN, but in the hybrids only at saddles with a narrow gap. \"HSE06, relaxed\" is no single point, but has each structure converged again in HSE06. At each charge DFT relaxed starting structures about the site, and for a full shell that stayed there a learned potential proposed more. The lowest form at the site was taken, which needn't be the lowest in the cell. Where hops were searched, it then settled, step by step, into any lower minimum that it reaches with its electrons kept, either over less than 0.2 eV or, if that minimum is no hop away, by a way no higher than its lowest hop. Values are for the settled form unless they say otherwise. A vacancy lies at that O site of the perfect film which is left over when all O are matched to those by the least movement, so it can move while trapped electrons stay on some of the same metals. An ionised one often settles at another site, and its main level then includes that move. Annealing, which wasn't done, would let an ionised one find lower sites and the glass close up further about it, and so raise its levels. A hop moves an O or H by over 1.5 Å to another site, or changes what an H is bonded to. It keeps any trapped electrons at every minimum and saddle on its way, and in r²SCAN has a barrier back of at least 0.15 eV. Its barrier is r²SCAN's highest saddle over the start, with no zero-point energy or correction for images. Where it has several, those within 0.1 eV of that one were tested too, and some lower ones, as where its prefactor is large. Its rate adds the waiting time over any of them that lengthens the wait by a quarter or more in some method. An untested one may still be the slowest. A rate is along that one way, and counts no time in any minimum but the start. A hop's end may fall further. A single hop may be undone, so these aren't the activation energies of diffusion. Climbing-image nudged elastic bands (NEBs) ran towards the likeliest neighbouring minima. A saddle was sought at each hump, and any that converged was relaxed down both sides, until saddles, or NEBs with no hump, joined the two ends, or a few rounds had run. The lowest hops found are given, with each sort of end in turn. Rates are from harmonic transition-state theory with quantum modes and no thermal expansion, times Skodje and Truhlar's tunnelling factor for a parabolic barrier. A prefactor is one saddle's rate divided by exp(−barrier/kT), so it includes the zero-point energy, which the barrier leaves out. Every method's rate has r²SCAN's prefactor, in which any other mode within 15 cm⁻¹ of zero counts as 15. The modes are the whole cell's, at the lower cutoff. Structures and charges are r²SCAN's. In, Ga and Zn count as bonded to O within 2.65, 2.35 and 2.5 Å, and to H within 2.45, 2.2 and 2.25. A bond to O is broken or made if it passes that by 0.15 Å on both sides. Coordinates are in Å from the O, the vacant site, the H or the middle of two H.", "film's_making": "The film is modelled by 8 cubic, periodic and stoichiometric cells of 180 atoms, with no surface and no hydrogen of their own. A learned potential cooled each from a melt, at 10 K/ps from 1,900 to 700 K, at no pressure. r²SCAN relaxed the cells to zero pressure, though a cube keeps a shear stress of about 1 GPa, and aged them: it put a vacancy (neutral, and +2) or a proton at each O, or a hydride beside each metal atom, relaxed, undid that and relaxed again, and kept any form that was over 0.04 eV lower with no O–O or metal–metal bond. A wider search can still find lower ones. A sputtered or ALD film isn't made so, and its structure may differ.", "known_errors": "At 34 sites r²SCAN's search was repeated with twice the effort and another seed. Of their 50 lowest barriers, 37 stayed within 0.05 eV. The rest moved by a median of 24%, and three several-fold, mostly as the defect began in another form. At the full cutoff and with opposite finite differences, 12 hops' r²SCAN prefactors moved by 0.08 of a decade (root mean square; 20%), but the harmonic approximation itself wasn't tested. Converged again in cells eight times as large, in r²SCAN at the lower cutoff, 61 barriers moved by 0.10 eV (root mean square; 12% of their mean), and most where the defect rearranges the film widely. Nine more had saddles whose filled level lay over r²SCAN's conduction edge or within 0.3 eV of it, and at least four of those ionised. Even with their electrons kept at the defect, the nine fell by 25% on average (17% in HSE06 at those structures), and two by over 75%. At the same structures, 31 r²SCAN barriers differed in VASP by 0.05 eV (root mean square; 6%). Against the RPA at the same structures, 36 barriers of defects with H were on average 12% lower in r²SCAN, and 7 to 8% in HSE06 and DD-PBE0, while HISS's scattered by 12%. For 24 of bare vacancies, the root mean square difference was 5% in HSE06 and DD-PBE0, 10% in r²SCAN and 14% in HISS. ", "lab_check": "We found no measured barrier or rate that is known to be this defect's, so these values are unchecked. Models of films' anneals and transistors' drift that were built on like calculations have missed their tests against measurements.", "cell": {"atoms": "In24 Ga48 O108", "side_Å": 13.02, "film's_density_g/cm³": 5.82}, "site": "cell 1, site 165 (InGa2), an O that was chosen at random, apart from its cell's others", "charges": [{"charge": "+2", "start": {"vacant_O_site_in_the_perfect_film,_which_isn't_the_chosen_one": {"its_metals_(and_how_many_O_each_has)": "Ga at 1.80 Å (5 O), In at 2.02 Å (6 O), In at 2.15 Å (6 O)", "Bader_charge_e": -1.29, "electron's_potential_energy_over_the_mean_at_O_eV": 0.35}}, "search": "23 relaxations at neighbouring places, 54 NEBs and 62 saddles, after pooling with another search in this cell", "hops": [{"hop": "the vacancy moves", "saddles_on_the_way": 3, "at_the_highest": "a rearrangement on the way", "film's_change": {"furthest_move": "O by 1.62 Å", "move_over_0.5_Å": "7 O", "bonds_broken": "3 In–O and 1 Ga–O", "bonds_made": "3 In–O and 2 Ga–O"}, "saddle": {"its_unstable_mode_moves_most": "O", "moving_O's_metals": "Ga at 1.82 Å (5 O), In at 2.07 Å (5 O)", "atoms_within_3.5_Å_of_the_moving_O_xyz": "O 0.00 0.00 0.00; Ga 1.53 -0.90 -0.42; In -0.29 2.05 -0.04; In -1.38 -0.27 -2.26; O -2.24 1.32 -0.90; Ga -1.18 -2.49 0.22; In 0.75 -0.90 2.53; O 0.56 -2.73 -0.48; O -2.44 -1.38 -0.68; O 2.35 -1.25 1.20; O 1.56 -1.17 -2.27; O -0.98 -2.04 1.97; O 1.23 2.45 -1.43; Ga -3.21 0.12 0.16; O 3.28 -0.03 -0.87", "imaginary_wavenumber_cm⁻¹": 145}, "end": {"metals_about_the_emptied_site": "In2Ga"}, "end_over_the_start_eV": {"r²SCAN": 0.31, "HSE06": 0.3, "DD-PBE0": 0.31, "HISS": 0.38, "HSE06, relaxed": 0.3}, "barrier_eV": {"r²SCAN": 0.51, "HSE06": 0.56, "DD-PBE0": 0.59, "HISS": 0.72, "HSE06, relaxed": 0.56}, "barrier's_range_across_methods": {"eV": 0.22, "percent_of_their_mean": 37}, "zero-point_change_eV": -0.03, "rates": {"100 °C": {"prefactor_THz": 2.9, "log10_of_the_rate_per_second": {"r²SCAN": 5.6, "HSE06": 4.9, "DD-PBE0": 4.5, "HISS": 2.7, "HSE06, relaxed": 4.9}, "range_in_decades": 2.9}, "250 °C": {"prefactor_THz": 2.5, "log10_of_the_rate_per_second": {"r²SCAN": 7.5, "HSE06": 7.0, "DD-PBE0": 6.7, "HISS": 5.4, "HSE06, relaxed": 7.0}, "range_in_decades": 2.1}, "400 °C": {"prefactor_THz": 2.3, "log10_of_the_rate_per_second": {"r²SCAN": 8.6, "HSE06": 8.2, "DD-PBE0": 7.9, "HISS": 6.9, "HSE06, relaxed": 8.2}, "range_in_decades": 1.6}}}, {"hop": "the vacancy moves", "saddles_on_the_way": 5, "at_the_highest": "a rearrangement on the way", "film's_change": {"furthest_move": "O by 2.65 Å", "move_over_0.5_Å": "7 O, 1 Ga and 1 In", "bonds_broken": "2 In–O and 6 Ga–O", "bonds_made": "2 In–O and 3 Ga–O"}, "saddle": {"its_unstable_mode_moves_most": "O", "moving_O's_metals": "Ga at 1.79 Å (5 O), In at 2.02 Å (6 O)", "atoms_within_3.5_Å_of_the_moving_O_xyz": "O 0.00 0.00 0.00; Ga 0.94 -0.45 1.45; In -1.88 0.06 -0.73; O -0.01 -2.41 1.12; Ga 0.19 -2.56 -0.78; O 2.61 0.10 0.68; O -0.83 -1.65 -2.05; Ga 2.62 0.09 -1.18; O 0.72 2.82 0.29; In -0.76 2.32 1.67; O 0.43 0.90 2.79; O 1.60 0.47 -2.61; O -2.58 1.51 0.84; O -1.49 1.18 -2.59; O -2.99 -1.14 0.92; Ga -1.77 -2.29 1.78", "imaginary_wavenumber_cm⁻¹": 134}, "end": {"metals_about_the_emptied_site": "Ga3"}, "end_over_the_start_eV": {"r²SCAN": 0.31, "HSE06": 0.24, "DD-PBE0": 0.23, "HISS": 0.15, "HSE06, relaxed": 0.23}, "barrier_eV": {"r²SCAN": 0.83, "HSE06": 0.87, "DD-PBE0": 0.91, "HISS": 1.0, "HSE06, relaxed": 0.87}, "barrier's_range_across_methods": {"eV": 0.17, "percent_of_their_mean": 19}, "zero-point_change_eV": -0.04, "rates": {"100 °C": {"prefactor_THz": 23.0, "log10_of_the_rate_per_second": {"r²SCAN": 2.2, "HSE06": 1.5, "DD-PBE0": 1.0, "HISS": -0.1, "HSE06, relaxed": 1.6}, "range_in_decades": 2.3}, "250 °C": {"prefactor_THz": 20.0, "log10_of_the_rate_per_second": {"r²SCAN": 5.3, "HSE06": 4.9, "DD-PBE0": 4.5, "HISS": 3.7, "HSE06, relaxed": 4.9}, "range_in_decades": 1.6}, "400 °C": {"prefactor_THz": 19.0, "log10_of_the_rate_per_second": {"r²SCAN": 7.1, "HSE06": 6.7, "DD-PBE0": 6.4, "HISS": 5.8, "HSE06, relaxed": 6.8}, "range_in_decades": 1.3}}}, {"hop": "the vacancy moves", "saddles_on_the_way": 4, "film's_change": {"furthest_move": "O by 2.14 Å", "move_over_0.5_Å": "9 O, 3 Ga and 1 In", "bonds_broken": "2 In–O and 4 Ga–O", "bonds_made": "2 In–O and 8 Ga–O"}, "saddle": {"its_unstable_mode_moves_most": "O", "moving_O's_metals": "Ga at 2.01 Å (5 O), In at 2.08 Å (5 O)", "atoms_within_3.5_Å_of_the_moving_O_xyz": "O 0.00 0.00 0.00; Ga 0.46 -1.69 0.98; In -1.29 0.80 1.42; O -0.85 -1.12 2.20; O 2.34 -1.18 0.58; In 2.46 0.89 0.66; In -2.35 -1.20 -0.96; Ga 2.00 -1.46 -1.39; O 0.86 -2.71 -0.64; O 2.73 0.44 -1.49; O -3.18 0.15 0.53; O 1.09 -0.95 -2.93; O -2.16 2.53 0.49; O -2.02 -0.15 -2.83", "imaginary_wavenumber_cm⁻¹": 183}, "end": {"metals_about_the_emptied_site": "In2Ga"}, "end_over_the_start_eV": {"r²SCAN": 0.34, "HSE06": 0.33, "DD-PBE0": 0.34, "HISS": 0.45, "HSE06, relaxed": 0.33}, "barrier_eV": {"r²SCAN": 1.43, "HSE06": 1.47, "DD-PBE0": 1.51, "HISS": 1.71, "HSE06, relaxed": 1.47}, "barrier's_range_across_methods": {"eV": 0.28, "percent_of_their_mean": 19}, "zero-point_change_eV": -0.04, "rates": {"100 °C": {"prefactor_THz": 35.0, "log10_of_the_rate_per_second": {"r²SCAN": -5.7, "HSE06": -6.4, "DD-PBE0": -6.9, "HISS": -9.5, "HSE06, relaxed": -6.3}, "range_in_decades": 3.8}, "250 °C": {"prefactor_THz": 29.0, "log10_of_the_rate_per_second": {"r²SCAN": -0.3, "HSE06": -0.7, "DD-PBE0": -1.1, "HISS": -3.0, "HSE06, relaxed": -0.7}, "range_in_decades": 2.7}, "400 °C": {"prefactor_THz": 27.0, "log10_of_the_rate_per_second": {"r²SCAN": 2.8, "HSE06": 2.4, "DD-PBE0": 2.1, "HISS": 0.7, "HSE06, relaxed": 2.5}, "range_in_decades": 2.1}}}]}, {"charge": "0", "start": {"vacant_O_site_in_the_perfect_film": {"its_metals_(and_how_many_O_each_has)": "Ga at 1.84 Å (4 O), Ga at 1.88 Å (5 O), In at 2.17 Å (6 O)", "Bader_charge_e": -1.3, "electron's_potential_energy_over_the_mean_at_O_eV": 0.01}, "trapped_electrons": {"of_the_highest_filled_level": "Ga with 3 O has 25% (and gains 0.75 e), Ga with 4 O has 13% (and gains 0.38 e)", "closest_of_those_metals": "Ga–Ga at 2.72 Å, against 3.13 in the perfect film"}}, "search": "14 relaxations at neighbouring places, 11 NEBs and 15 saddles", "ionising": "It can give electrons to the conduction band. In r²SCAN the lowest such way found has its top 0.62 eV over the start. That is only an upper bound, and has no rate, since the band lies well over its true edge at this k-point.", "hops": "None with a converged saddle and its electrons trapped all the way was found within about 3.5 eV, which doesn't show that there is none."}], "note_on_the_runs": "A run of rough relaxations has up to four, with the time of all and the steps of the longest.", "run_times": ["rough r²SCAN relaxations of a search, in our DFT code, 12 runs (179 atoms): 97 to 1,222 s each on 4 vCPUs (AMD EPYC, AMD EPYC 9755, Intel Xeon).", "rough r²SCAN bands, with their saddles and descents, in our DFT code, 65 runs (179 atoms): 127 to 3,455 s each on 8 vCPUs (AMD EPYC, AMD EPYC 9755, Intel Xeon).", "a rough r²SCAN saddle and its descents, in our DFT code, 3 runs (179 atoms): 222 to 584 s each on 4 vCPUs (AMD EPYC, AMD EPYC 9755).", "r²SCAN saddle search and single point, in our DFT code, 4 runs (179 atoms): 309 to 765 s each on 8 vCPUs (AMD EPYC, Intel Xeon).", "single points in HSE06, DD-PBE0, HISS, with the search for lower states, in our DFT code, 6 runs (179 atoms): 39 to 40 s each on one H100.", "HSE06 saddle search and single point, in our DFT code, 3 runs (179 atoms): 28 to 29 s each on one H100.", "r²SCAN relaxation and single point, in our DFT code, 3 runs (179 atoms): 283 to 733 s each on 8 vCPUs (AMD EPYC, Intel Xeon).", "HSE06 relaxation and single point, in our DFT code, 3 runs (179 atoms): 22 to 23 s each on one H100.", "the whole cell's rough r²SCAN force constants, by finite differences, in our DFT code, 5 runs (179 atoms): 187 to 200 s each on one H100.", "single points in r²SCAN, HSE06, DD-PBE0, HISS, with the search for lower states, in our DFT code, 2 runs (179 atoms): 41 to 56 s each on one H100."]}